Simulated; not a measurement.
{"series": "Ordered monolayers: R–C≡CH → RCC* + ½ H₂; bare Al(111); 4.15 molecules per nm²", "what_changes": "the tail", "about": "These values are gathered from the members' own records, and the series may have further members that aren't given here. A pair of members is compared in the methods that have both. The methods disagree on it if two put it in opposite orders, each by more than any stated margin, and it's otherwise too close to tell if one is within that margin. Signs are counted likewise. A percentage is null where the mean size is within the margin. Agreement between methods doesn't show that they're right.", "quantities": [{"quantity": "the energy of the equation, per molecule, in eV", "methods_and_checks": ["Plane-wave PAW DFT in VASP 6.6.1, at 0 K with no vibrations. rev-vdW-DF2 relaxed the structures, and r²SCAN+rVV10, optB88-vdW and BEEF-vdW are single points on those. This slab is thin: in single points with six more planes, three layers bound 0.05 to 0.14 eV (3 to 4%) more weakly, and their changes of work function were up to 0.1 eV (8%) more negative. These calculations missed our marks against measured monolayers, as their changes of work function are off by 69 to 87%, mostly too negative, and their energies are unchecked. A second, harder search of 55 random layers found a packing over 0.1 eV lower for 3 of them, by up to 0.3 eV (16%). It moved their changes of work function, which depend strongly on the packing, by about 0.14 eV (12%) on average, and by up to 1.6 eV."], "members": [{"member": "R = butyl", "rev-vdW-DF2": -0.81, "r²SCAN+rVV10": -0.75, "optB88-vdW": -1.01, "BEEF-vdW": -0.62}, {"member": "R = phenyl", "rev-vdW-DF2": -1.01, "r²SCAN+rVV10": -1.02, "optB88-vdW": -1.16, "BEEF-vdW": -0.7}, {"member": "R = octyl", "rev-vdW-DF2": -1.12, "r²SCAN+rVV10": -1.1, "optB88-vdW": -1.43, "BEEF-vdW": -0.77}, {"member": "R = dodecyl", "rev-vdW-DF2": -1.46, "r²SCAN+rVV10": -1.43, "optB88-vdW": -1.89, "BEEF-vdW": -1.14}, {"member": "R = octadecyl", "rev-vdW-DF2": -2.01, "r²SCAN+rVV10": -1.97, "optB88-vdW": -2.68, "BEEF-vdW": -1.63}], "agreement": {"margin": 0.1, "all methods": {"on_each_member's_sign": {"agree": 5, "disagree": 0}, "on_each_pair's_order": {"agree": 8, "disagree": 0, "too_close_to_tell": 2}}, "r²SCAN+rVV10 against rev-vdW-DF2": {"on_each_member's_sign": {"agree": 5, "disagree": 0}, "on_each_pair's_order": {"agree": 9, "disagree": 0, "too_close_to_tell": 1}, "mean_difference": 0.028, "mean_absolute_difference_as_percent_of_the_mean_size": 2.5, "mean_absolute_difference_in_changes_between_members_as_percent_of_their_mean_size": 5.6}, "optB88-vdW against rev-vdW-DF2": {"on_each_member's_sign": {"agree": 5, "disagree": 0}, "on_each_pair's_order": {"agree": 10, "disagree": 0}, "mean_difference": -0.352, "mean_absolute_difference_as_percent_of_the_mean_size": 27.5, "mean_absolute_difference_in_changes_between_members_as_percent_of_their_mean_size": 44.6}, "BEEF-vdW against rev-vdW-DF2": {"on_each_member's_sign": {"agree": 5, "disagree": 0}, "on_each_pair's_order": {"agree": 8, "disagree": 0, "too_close_to_tell": 2}, "mean_difference": 0.31, "mean_absolute_difference_as_percent_of_the_mean_size": 24.2, "mean_absolute_difference_in_changes_between_members_as_percent_of_their_mean_size": 14.7}}}, {"quantity": "the change of work function, in eV", "methods_and_checks": ["Plane-wave PAW DFT in VASP 6.6.1, at 0 K with no vibrations. rev-vdW-DF2 relaxed the structures, and r²SCAN+rVV10, optB88-vdW and BEEF-vdW are single points on those. This slab is thin: in single points with six more planes, three layers bound 0.05 to 0.14 eV (3 to 4%) more weakly, and their changes of work function were up to 0.1 eV (8%) more negative. These calculations missed our marks against measured monolayers, as their changes of work function are off by 69 to 87%, mostly too negative, and their energies are unchecked. A second, harder search of 55 random layers found a packing over 0.1 eV lower for 3 of them, by up to 0.3 eV (16%). It moved their changes of work function, which depend strongly on the packing, by about 0.14 eV (12%) on average, and by up to 1.6 eV."], "members": [{"member": "R = butyl", "rev-vdW-DF2": -1.16, "r²SCAN+rVV10": -1.26, "optB88-vdW": -1.11, "BEEF-vdW": -1.07}, {"member": "R = phenyl", "rev-vdW-DF2": -0.82, "r²SCAN+rVV10": -0.94, "optB88-vdW": -0.78, "BEEF-vdW": -0.78}, {"member": "R = octyl", "rev-vdW-DF2": -1.22, "r²SCAN+rVV10": -1.33, "optB88-vdW": -1.17, "BEEF-vdW": -1.17}, {"member": "R = dodecyl", "rev-vdW-DF2": -1.39, "r²SCAN+rVV10": -1.51, "optB88-vdW": -1.34, "BEEF-vdW": -1.32}, {"member": "R = octadecyl", "rev-vdW-DF2": -1.04, "r²SCAN+rVV10": -1.14, "optB88-vdW": -0.98, "BEEF-vdW": -0.96}], "agreement": {"margin": 0.3, "all methods": {"on_each_member's_sign": {"agree": 5, "disagree": 0}, "on_each_pair's_order": {"agree": 3, "disagree": 0, "too_close_to_tell": 7}}, "r²SCAN+rVV10 against rev-vdW-DF2": {"on_each_member's_sign": {"agree": 5, "disagree": 0}, "on_each_pair's_order": {"agree": 4, "disagree": 0, "too_close_to_tell": 6}, "mean_difference": -0.11, "mean_absolute_difference_as_percent_of_the_mean_size": 9.8, "mean_absolute_difference_in_changes_between_members_as_percent_of_their_mean_size": null}, "optB88-vdW against rev-vdW-DF2": {"on_each_member's_sign": {"agree": 5, "disagree": 0}, "on_each_pair's_order": {"agree": 4, "disagree": 0, "too_close_to_tell": 6}, "mean_difference": 0.05, "mean_absolute_difference_as_percent_of_the_mean_size": 4.4, "mean_absolute_difference_in_changes_between_members_as_percent_of_their_mean_size": null}, "BEEF-vdW against rev-vdW-DF2": {"on_each_member's_sign": {"agree": 5, "disagree": 0}, "on_each_pair's_order": {"agree": 3, "disagree": 0, "too_close_to_tell": 7}, "mean_difference": 0.066, "mean_absolute_difference_as_percent_of_the_mean_size": 5.9, "mean_absolute_difference_in_changes_between_members_as_percent_of_their_mean_size": null}}}]}